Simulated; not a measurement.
{"series": "Wet etching by F⁻, with 3 further water molecules: Si–Cl, with H or SiH₃ on the centre", "what_changes": "the number of SiH₃ groups on the centre", "about": "These values are gathered from the members' own records, and the series may have further members that aren't given here. A pair of members is compared in the methods that have both. The methods disagree on it if two put it in opposite orders, each by more than any stated margin, and it's otherwise too close to tell if one is within that margin. Signs are counted likewise. A percentage is null where the mean size is within the margin. Agreement between methods doesn't show that they're right.", "quantities": [{"quantity": "the free-energy barrier at 25 °C, in kJ/mol, as the largest rise from the separate reactants, their complex or an intermediate", "methods_and_checks": ["Each cluster is a free molecule, whose name gives the bond that breaks after a dash, or as atoms 1 and 2 of its SMILES, and one step's rate isn't a film's etch rate. The functionals' values are def2-TZVPD single points by PySCF 2.15.1, in SMD water unless another continuum is named, on B3LYP-D4's structures, which a learned potential proposed, and with B3LYP-D4's vibrations. Any CCSD(T) is Psi4 1.11's DLPNO, with MP2's correction to the basis limit and ωB97M-V's solvation. The separate reactants are the cluster alone, and the etchant with its waters, each at 1 mol/L but for water, which is pure. Every method's barrier is along the path whose top is the lowest found by ωB97M-V, though it may start from a minimum beside that path, and every method's highest free energy is on that same path, which needn't be the lowest by the other methods. These calculations missed their check against measurements. ωB97M-V's barriers are 13 kJ/mol (17%) off on average for molecules in water, and order 49 of 53 clearly different pairs rightly, but its differences are about as far off as the measured ones are large. Against films' etch rates it's 27 kJ/mol (30%) off for Si, Ge and their compounds, and 44 (54%) too low for metals' oxides. It orders only 24 of 35 clear pairs of films rightly, and wrongly makes nitride faster than silica in dilute HF, and Ge slower than Si in H₂O₂."], "members": [{"member": "SiH₃–Cl", "note": "Associative. Its record lists a doubt.", "ωB97M-V": 30.0, "PBE0-D3(BJ)": 31.0, "r²SCAN-D4": 28.7, "LC-ωPBE-D3(BJ)": 31.2, "CCSD(T)": 31.4, "ωB97M-V in C-PCM": 32.3}, {"member": "SiH(SiH₃)₂–Cl", "note": "Associative. Its record lists a doubt.", "ωB97M-V": 31.2, "PBE0-D3(BJ)": 38.5, "r²SCAN-D4": 32.4, "LC-ωPBE-D3(BJ)": 36.6, "CCSD(T)": 36.0, "ωB97M-V in C-PCM": 37.3}, {"member": "Si(SiH₃)₃–Cl", "note": "Associative. Its record lists a doubt.", "ωB97M-V": 29.4, "PBE0-D3(BJ)": 35.8, "r²SCAN-D4": 32.7, "LC-ωPBE-D3(BJ)": 34.6, "CCSD(T)": 37.7, "ωB97M-V in C-PCM": 34.8}], "agreement": {"margin": 4.0, "all methods": {"on_each_member's_sign": {"agree": 3, "disagree": 0}, "on_each_pair's_order": {"agree": 0, "disagree": 0, "too_close_to_tell": 3}}, "PBE0-D3(BJ) against ωB97M-V": {"on_each_member's_sign": {"agree": 3, "disagree": 0}, "on_each_pair's_order": {"agree": 0, "disagree": 0, "too_close_to_tell": 3}, "mean_difference": 4.9, "mean_absolute_difference_as_percent_of_the_mean_size": 16.2, "mean_absolute_difference_in_changes_between_members_as_percent_of_their_mean_size": null}, "r²SCAN-D4 against ωB97M-V": {"on_each_member's_sign": {"agree": 3, "disagree": 0}, "on_each_pair's_order": {"agree": 0, "disagree": 0, "too_close_to_tell": 3}, "mean_difference": 1.07, "mean_absolute_difference_as_percent_of_the_mean_size": 6.4, "mean_absolute_difference_in_changes_between_members_as_percent_of_their_mean_size": null}, "LC-ωPBE-D3(BJ) against ωB97M-V": {"on_each_member's_sign": {"agree": 3, "disagree": 0}, "on_each_pair's_order": {"agree": 0, "disagree": 0, "too_close_to_tell": 3}, "mean_difference": 3.93, "mean_absolute_difference_as_percent_of_the_mean_size": 13.0, "mean_absolute_difference_in_changes_between_members_as_percent_of_their_mean_size": null}, "CCSD(T) against ωB97M-V": {"on_each_member's_sign": {"agree": 3, "disagree": 0}, "on_each_pair's_order": {"agree": 0, "disagree": 0, "too_close_to_tell": 3}, "mean_difference": 4.83, "mean_absolute_difference_as_percent_of_the_mean_size": 16.0, "mean_absolute_difference_in_changes_between_members_as_percent_of_their_mean_size": null}, "ωB97M-V in C-PCM against ωB97M-V": {"on_each_member's_sign": {"agree": 3, "disagree": 0}, "on_each_pair's_order": {"agree": 0, "disagree": 0, "too_close_to_tell": 3}, "mean_difference": 4.6, "mean_absolute_difference_as_percent_of_the_mean_size": 15.2, "mean_absolute_difference_in_changes_between_members_as_percent_of_their_mean_size": null}}}, {"quantity": "the path's highest free energy above the separate reactants at 25 °C, in kJ/mol", "methods_and_checks": ["Each cluster is a free molecule, whose name gives the bond that breaks after a dash, or as atoms 1 and 2 of its SMILES, and one step's rate isn't a film's etch rate. The functionals' values are def2-TZVPD single points by PySCF 2.15.1, in SMD water unless another continuum is named, on B3LYP-D4's structures, which a learned potential proposed, and with B3LYP-D4's vibrations. Any CCSD(T) is Psi4 1.11's DLPNO, with MP2's correction to the basis limit and ωB97M-V's solvation. The separate reactants are the cluster alone, and the etchant with its waters, each at 1 mol/L but for water, which is pure. Every method's barrier is along the path whose top is the lowest found by ωB97M-V, though it may start from a minimum beside that path, and every method's highest free energy is on that same path, which needn't be the lowest by the other methods. These calculations missed their check against measurements. ωB97M-V's barriers are 13 kJ/mol (17%) off on average for molecules in water, and order 49 of 53 clearly different pairs rightly, but its differences are about as far off as the measured ones are large. Against films' etch rates it's 27 kJ/mol (30%) off for Si, Ge and their compounds, and 44 (54%) too low for metals' oxides. It orders only 24 of 35 clear pairs of films rightly, and wrongly makes nitride faster than silica in dilute HF, and Ge slower than Si in H₂O₂."], "members": [{"member": "SiH₃–Cl", "ωB97M-V": 30.0, "PBE0-D3(BJ)": 31.0, "r²SCAN-D4": 28.7, "LC-ωPBE-D3(BJ)": 31.2, "CCSD(T)": 31.4, "ωB97M-V in C-PCM": 32.3}, {"member": "SiH(SiH₃)₂–Cl", "ωB97M-V": 31.2, "PBE0-D3(BJ)": 38.5, "r²SCAN-D4": 32.4, "LC-ωPBE-D3(BJ)": 36.6, "CCSD(T)": 36.0, "ωB97M-V in C-PCM": 37.3}, {"member": "Si(SiH₃)₃–Cl", "ωB97M-V": 29.4, "PBE0-D3(BJ)": 35.8, "r²SCAN-D4": 32.7, "LC-ωPBE-D3(BJ)": 34.6, "CCSD(T)": 37.7, "ωB97M-V in C-PCM": 34.8}], "agreement": {"margin": 4.0, "all methods": {"on_each_member's_sign": {"agree": 3, "disagree": 0}, "on_each_pair's_order": {"agree": 0, "disagree": 0, "too_close_to_tell": 3}}, "PBE0-D3(BJ) against ωB97M-V": {"on_each_member's_sign": {"agree": 3, "disagree": 0}, "on_each_pair's_order": {"agree": 0, "disagree": 0, "too_close_to_tell": 3}, "mean_difference": 4.9, "mean_absolute_difference_as_percent_of_the_mean_size": 16.2, "mean_absolute_difference_in_changes_between_members_as_percent_of_their_mean_size": null}, "r²SCAN-D4 against ωB97M-V": {"on_each_member's_sign": {"agree": 3, "disagree": 0}, "on_each_pair's_order": {"agree": 0, "disagree": 0, "too_close_to_tell": 3}, "mean_difference": 1.07, "mean_absolute_difference_as_percent_of_the_mean_size": 6.4, "mean_absolute_difference_in_changes_between_members_as_percent_of_their_mean_size": null}, "LC-ωPBE-D3(BJ) against ωB97M-V": {"on_each_member's_sign": {"agree": 3, "disagree": 0}, "on_each_pair's_order": {"agree": 0, "disagree": 0, "too_close_to_tell": 3}, "mean_difference": 3.93, "mean_absolute_difference_as_percent_of_the_mean_size": 13.0, "mean_absolute_difference_in_changes_between_members_as_percent_of_their_mean_size": null}, "CCSD(T) against ωB97M-V": {"on_each_member's_sign": {"agree": 3, "disagree": 0}, "on_each_pair's_order": {"agree": 0, "disagree": 0, "too_close_to_tell": 3}, "mean_difference": 4.83, "mean_absolute_difference_as_percent_of_the_mean_size": 16.0, "mean_absolute_difference_in_changes_between_members_as_percent_of_their_mean_size": null}, "ωB97M-V in C-PCM against ωB97M-V": {"on_each_member's_sign": {"agree": 3, "disagree": 0}, "on_each_pair's_order": {"agree": 0, "disagree": 0, "too_close_to_tell": 3}, "mean_difference": 4.6, "mean_absolute_difference_as_percent_of_the_mean_size": 15.2, "mean_absolute_difference_in_changes_between_members_as_percent_of_their_mean_size": null}}}]}